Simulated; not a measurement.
{"material": "Pm-3n V₃Sb(111) on Fd-3m Ge(111)", "family": "metals on semiconductors and insulators", "design": {"substrate": "Ge", "film": "V3Sb", "fit": 1}, "method": "One abrupt interface between two stoichiometric slabs in vacuum, at 0 K, with the film strained to the substrate. Indices are on the axes of each space group's standard setting. Each crystal was relaxed beforehand in r²SCAN+rVV10 in VASP. The learned potential PET-MAD ranked its faces and endings, and with D3 chose the arrangement, and but for magnetic metals and some other magnets set the film's thinning and inner displacements and each slab's far face, which DFT holds as they are. r²SCAN+rVV10 in our DFT code (PAW, 480 eV, dipole correction) relaxed up to 6 Å on each side of the interface, and the same atoms of each slab alone, for up to three pairs of endings. The values are those of the pair with the highest work of separation less the cost of its two cuts, which is the potential's less what the bare slabs gain in DFT. Band edges are those of the unstrained bulk crystals in HSE06, plus any spin–orbit shift from r²SCAN in VASP, lined up by the atoms' potentials in each slab's middle, and followed to the interface along any field there.", "check_against_measurements": {"summary": "The barriers were compared with published measurements on 249 pairs, whatever face was measured and with a pair's two barriers related by its measured gap, and were 0.45 eV off for electrons and 0.53 for holes (root mean square), with the largest misses on wide gaps. Their differences between two substrates under one metal beat predicting none, though for electrons only narrowly without the gaps of over 5 eV, but those between two metals on one substrate didn't: they were 0.44 eV off against 0.38, though 70% of those measured at 0.2 eV or more had the right sign. The works were compared with those of 62 pairs, mostly from liquid drops on ceramics or glass and then raised by 28% (the median by which the solid metals' calculated surface energies exceed their liquids' measured surface tensions), and were 0.76 J/m² too high on average, most of all on nitrides, SiC and diamond, and their differences were worse than predicting none (1.04 against 0.54 J/m²). The dipole is unchecked. Where two metals' barriers were calculated to differ by 0.65 eV or more, the measured difference was typically a third of that, so a ranking of metals is the calculation's, and may not hold in real contacts. The 25 electron barriers that were calculated at 0.6 eV or less, with 1.5 eV or more for holes, were 0.5 eV too low on average. About a fifth of the library was added after this comparison: most of its magnets, ordered alloys and semimetals, every crystal of over 24 atoms, and those with Pr, Nd or a noble gas. Eleven electron barriers with those metals, seven of them Cr's, were then 0.77 eV off, or 0.43 without Cr on BN, which was 2.2 eV too low. Three more were stopped unfinished.", "properties": {"electron barrier": {"bar": "missed, with an error in a change of substrate of 0.63 eV, against a bar of 0.40 and 1.31 for predicting no change", "least_change_taken_as_resolved": "0.65 eV"}, "hole barrier": {"bar": "missed, with an error in a change of substrate of 0.80 eV, against a bar of 0.40 and 1.71 for predicting no change", "least_change_taken_as_resolved": "0.8 eV"}}, "failed": {"a barrier's change between two metals on one substrate": "an error of 0.44 eV, against a bar of 0.40 and 0.38 for predicting no change", "work of separation": "an error in a change of 1.04 J/m², against a bar of 0.45 and 0.54 for predicting no change"}}, "known_limit": "Against measurements of liquid metals on crystals with a gap, this method's works of separation did worse than predicting no change. They are those of ideal, clean faces, and can be many times the measured ones, above all on diamond, SiC and nitrides. Our DFT code often warns that a k-mesh, which is shifted off Γ, lacks the crystal's symmetry. For 107 bulk crystals with that warning, the HSE06 gaps were within 0.1 eV of VASP's. Its effect on the slabs is untested.", "warnings": ["Nothing tests how far the two crystals would react in time, or whether this interface could be grown. Other faces, endings or oxygen contents can give very different values."], "caution": "Some of these results are doubtful; see the notes after them.", "substrate": {"formula": "Ge", "space_group": "Fd-3m", "lattice_lengths_A": [5.658, 5.658, 5.658], "face": "(111)", "cells_in_the_ending": 1, "outer_planes_before_relaxing": "Ge, Ge at 0.8 Å", "hse06_gap_eV": 0.67, "r2scan_rvv10_gap_without_spin_orbit_coupling_eV": 0.44, "spin_orbit_coupling_included": true, "bare_ionisation_energy_eV": 5.11, "bare_electron_affinity_eV": 4.44}, "film": {"formula": "V3Sb", "space_group": "Pm-3n", "lattice_lengths_A": [4.899, 4.899, 4.899], "face": "(111)", "cells_in_the_ending": 1, "outer_planes_before_relaxing": "V₃, Sb at 0.7 Å, V₃ at 1.4 Å, Sb at 2.1 Å", "on_the_relaxed_bare_face": "each element's outermost atom lies at a depth of 0.0 Å for V and 0.4 Å for Sb", "note": "The lattice lengths are the unstrained crystal's, and the bare levels the strained film's.", "bare_work_function_eV": 3.92}, "fit": "1 cell of V₃Sb(111) on 3 of Ge(111), with [10-1] along [1-21], in 41.6 Å² and 81 atoms; the film is strained by +0.0% and +0.0% in the plane and +0.1% along its normal", "values": {"electron_barrier_eV": 0.81, "hole_barrier_eV": -0.14, "work_of_separation_J_per_m2": 3.47, "shortest_distance_across_A": 2.49, "interface_dipole_eV": -1.32}, "standard_errors": {"electron_barrier_eV": 0.2, "hole_barrier_eV": 0.2, "interface_dipole_eV": 0.2}, "definitions": {"electron_barrier_eV": "The substrate's conduction edge less the Fermi level.", "hole_barrier_eV": "The Fermi level less the substrate's valence edge.", "work_of_separation_J_per_m2": "The energy to part the interface into two relaxed slabs, with the film still strained.", "shortest_distance_across_A": "The shortest distance between an atom of the substrate and one of the film.", "interface_dipole_eV": "How far joining raises the film's levels against the substrate's, from where a common vacuum level puts them.", "standard_errors": "Rough allowances for tied endings, a field in a slab, charge in r²SCAN's bands or a semimetal's gap on the k-mesh. They aren't statistical, and leave out the method's own error."}, "search": ["the learned potential PET-MAD, with D3's dispersion, relaxed 32 placings of 2 pairs of endings, and has a work of separation of 3.54 J/m² for this one", "Ge ends, before relaxing and in one cell of its face, in Ge, Ge at 0.8 Å", "V₃Sb ends, before relaxing and in one cell of its face, in V₃, Sb at 0.7 Å, V₃ at 1.4 Å, Sb at 2.1 Å", "the far face of Ge, away from the interface, is capped with hydrogen, which the count of atoms includes"], "other_endings": [], "bonding": "shortest distance across 2.49 Å (V–Ge, the film's atom first); contacts within 1.17 times their covalent radii and 0.7 Å of both atoms' shortest: V–Ge 38.5 per nm² at 2.49–2.86 Å", "structure": {"cell_A": [[0.0, 6.93, 0.0], [-6.001, -3.465, 0.0], [0.0, 0.0, 50.4]], "symbols": "Ge Ge Ge Ge Ge Ge Ge Ge Ge Ge Ge Ge Ge Ge H Ge Ge Ge Ge Ge Ge Ge Ge Ge Ge Ge Ge Ge Ge H Ge Ge Ge Ge Ge Ge Ge Ge Ge Ge Ge Ge Ge Ge H Sb V V V Sb V V V Sb V V V Sb V V V Sb V V V Sb V V V Sb V V V Sb V V V Sb V V V", "substrate_atoms": 45, "positions_from_the_learned_potential_A": [[-1.99, 1.16, 9.03], [-3.99, 2.31, 9.81], [-3.99, 2.31, 12.26], [-3.99, 0.0, 13.08], [-4.0, 0.0, 15.53], [-2.0, 1.15, 16.34], [-2.0, 1.15, 18.79], [-4.0, 2.31, 19.61], [-4.0, 2.31, 22.06], [-4.0, 0.0, 22.88], [-4.02, 0.06, 25.38], [-1.99, 1.2, 26.21], [-1.74, 0.61, 28.62], [-4.11, 2.14, 28.98], [-1.99, 1.16, 7.49], [-3.99, 4.62, 9.03], [-5.99, -1.15, 9.81], [-5.99, -1.15, 12.26], [-5.99, 3.47, 13.08], [0.0, 0.0, 15.53], [-4.0, -2.31, 16.34], [-4.0, -2.31, 18.79], [-6.0, -1.15, 19.61], [-6.0, -1.15, 22.06], [0.0, 0.0, 22.88], [-0.05, 0.01, 25.31], [-4.02, -2.3, 26.08], [-3.27, 4.41, 28.4], [-0.44, 1.84, 30.42], [-3.99, 4.62, 7.49], [-5.99, 1.16, 9.03], [-1.99, 5.78, 9.81], [-1.99, 5.78, 12.26], [-1.99, 3.47, 13.08], [-2.0, 3.46, 15.53], [-0.0, 4.62, 16.34], [-0.0, 4.62, 18.79], [-2.0, 5.77, 19.61], [-2.0, 5.77, 22.06], [-2.0, 3.46, 22.88], [-2.0, 3.49, 25.3], [-0.06, 4.67, 26.22], [-4.33, -0.67, 29.59], [-0.77, 5.13, 28.56], [-5.99, 1.16, 7.49], [-0.25, 1.94, 42.91], [-3.64, 4.6, 41.99], [-2.25, 0.06, 41.99], [-0.88, 4.59, 41.99], [-4.26, 1.93, 41.55], [-4.69, -0.74, 40.75], [-0.35, 0.18, 40.76], [-1.73, 2.88, 40.75], [-2.26, 5.39, 39.86], [-5.74, 1.07, 39.33], [-4.26, 3.63, 39.33], [-2.78, 1.07, 39.33], [-0.26, 1.92, 38.62], [-0.72, 6.27, 37.87], [-2.26, 3.62, 37.87], [-3.78, -0.65, 37.87], [-4.26, 1.92, 37.2], [-1.76, 1.06, 36.49], [-0.26, 3.66, 36.49], [-4.76, -2.41, 36.49], [-2.26, 5.39, 35.78], [-2.75, 2.79, 35.09], [-4.26, 0.18, 35.09], [-5.77, 2.8, 35.09], [-0.25, 1.92, 34.38], [-3.75, 4.53, 33.66], [-2.27, 0.2, 33.68], [-0.74, 4.51, 33.71], [-4.27, 1.92, 33.0], [-4.76, -0.67, 32.25], [-0.2, 0.19, 32.29], [-1.8, 2.75, 32.29], [-2.16, 5.38, 31.58], [-5.71, 1.1, 30.81], [-4.22, 3.73, 30.96], [-2.86, 1.02, 30.92]], "relaxed_positions_A": [[-1.99, 1.16, 9.03], [-3.99, 2.31, 9.81], [-3.99, 2.31, 12.26], [-3.99, 0.0, 13.08], [-4.0, 0.0, 15.53], [-2.0, 1.15, 16.34], [-2.0, 1.15, 18.79], [-4.0, 2.31, 19.61], [-4.0, 2.31, 22.06], [-4.0, 0.0, 22.88], [-4.01, 0.04, 25.37], [-1.99, 1.19, 26.2], [-1.75, 0.57, 28.61], [-4.11, 2.13, 29.0], [-1.99, 1.16, 7.49], [-3.99, 4.62, 9.03], [-5.99, -1.15, 9.81], [-5.99, -1.15, 12.26], [-5.99, 3.47, 13.08], [0.0, 0.0, 15.53], [-4.0, -2.31, 16.34], [-4.0, -2.31, 18.79], [-6.0, -1.15, 19.61], [-6.0, -1.15, 22.06], [0.0, 0.0, 22.88], [-0.03, 0.0, 25.31], [-4.01, -2.31, 26.07], [-3.29, 4.38, 28.39], [-0.47, 1.87, 30.44], [-3.99, 4.62, 7.49], [-5.99, 1.16, 9.03], [-1.99, 5.78, 9.81], [-1.99, 5.78, 12.26], [-1.99, 3.47, 13.08], [-2.0, 3.46, 15.53], [0.0, 4.62, 16.34], [0.0, 4.62, 18.79], [-2.0, 5.77, 19.61], [-2.0, 5.77, 22.06], [-2.0, 3.46, 22.88], [-1.99, 3.48, 25.3], [-0.04, 4.66, 26.2], [-4.31, -0.7, 29.62], [-0.76, 5.09, 28.55], [-5.99, 1.16, 7.49], [-0.26, 1.94, 42.96], [-3.65, 4.6, 42.04], [-2.26, 0.06, 42.04], [-0.88, 4.59, 42.04], [-4.26, 1.93, 41.6], [-4.7, -0.73, 40.8], [-0.36, 0.18, 40.8], [-1.74, 2.88, 40.8], [-2.27, 5.39, 39.9], [-5.74, 1.08, 39.38], [-4.27, 3.64, 39.38], [-2.79, 1.08, 39.38], [-0.27, 1.93, 38.67], [-0.73, 6.27, 37.92], [-2.27, 3.63, 37.92], [-3.79, -0.65, 37.92], [-4.27, 1.93, 37.25], [-1.77, 1.06, 36.54], [-0.27, 3.66, 36.54], [-4.77, -2.4, 36.54], [-2.27, 5.39, 35.82], [-2.74, 2.8, 35.14], [-4.27, 0.18, 35.13], [-5.78, 2.8, 35.13], [-0.26, 1.92, 34.42], [-3.77, 4.53, 33.68], [-2.27, 0.22, 33.7], [-0.74, 4.5, 33.76], [-4.28, 1.92, 33.05], [-4.77, -0.67, 32.27], [-0.2, 0.19, 32.33], [-1.82, 2.77, 32.32], [-2.14, 5.39, 31.62], [-5.68, 1.12, 30.84], [-4.18, 3.75, 30.99], [-2.87, 1.0, 30.94]], "largest_force_eV_per_A": 0.022}, "notes_on_the_results": {"warnings": ["Alone, the slab of Ge has states deep in its gap, as a face that isn't fully reconstructed does. Its bare levels, the dipole and the work may therefore be far from a real surface's, and so may the line-up where the crystals hardly bond.", "The Fermi level has reached r²SCAN's own valence band, whose carriers hold it back, so the barriers are less sure. The edges are read just behind the relaxed atoms.", "A negative barrier's size isn't reliable, since the edges were corrected after the charge had settled, and the k-mesh misses the band's extremum. It means that there is little or no barrier, and that the other is about the gap.", "The joined cell has rearranged, moving an atom of Ge in Ge by 2.7 Å, and another search could end elsewhere."]}, "run_times": ["structure search with the learned potential PET-MAD and D3 (81 atoms): 171 s on 16 vCPUs (Intel Xeon).", "r²SCAN+rVV10 potentials and edges of a bulk crystal in our DFT code (2 atoms): 3 s on 16 vCPUs (AMD EPYC).", "HSE06 band edges of a bulk crystal in our DFT code (2 atoms): 4 s on 16 vCPUs (AMD EPYC).", "r²SCAN+rVV10 relaxation of a slab in our DFT code, 3 runs (36 to 81 atoms): 132 to 890 s each on 16 vCPUs (Intel Xeon).", "r²SCAN+rVV10 single point of a slab in our DFT code, 3 runs (36 to 81 atoms): 77 to 283 s each on 16 vCPUs (AMD EPYC, Intel Xeon)."]}